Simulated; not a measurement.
{"formula": "RbHIF7", "space_group": "P-1", "property": "orbital make-up of the electronic states", "method": {"name": "r²SCAN, with Löwdin's projections of the states", "program": "our DFT code", "known_error": "In our tests on 61 crystals, our DFT code and VASP agreed within 0.05 eV on a centre and 1 point on a share nine times in ten, but another choice of orbitals often changes a share by 10 to 60% of itself, and typically moves a centre by 0.1 eV, or by 0.3 for an early metal's d and 0.7 for a metal's p."}, "notes": ["Our DFT code projects the states on free atoms' orbitals, made orthogonal by Löwdin's method, and our own script averages over energy, so counts and shares are approximate.", "A shell's centre is the mean energy of the middle 80% of its filled states, over all its element's atoms, and its marks are the means around their 10% and 90% points. Its count includes its share of the bonds, so a formally empty shell has one too.", "What a shell has below the lowest energy that is counted, as in the 2s bands of N, O and F, is left out, so its count can be short.", "Energies are from the valence-band top, and states are counted down to −12 eV, or −17 for Rb 4p. A shell may have gaps between its marks, so its centre is a mean and needn't be a level. Weight in a distant band can pull a mark far out, and the centre too.", "The shares of the highest filled and the lowest empty state are means over any states that are degenerate with them. Those within 0.3 eV can differ, since a flatter band nearby can outweigh that state.", "The rest of the states lies in shells that aren't named, such as most elements' outer s, or in no orbital, as between the atoms. Most metals' empty p shells aren't projected on, so their neighbours' counts and shares take in part of that weight.", "These states are calculated without spin–orbit coupling, which would split I 5p and Rb 4p.", "The remaining notes are on the crystal's structure and ground state.", "The gap of a halide in r²SCAN is typically 25 to 35% too narrow, by our tests.", "With spin–orbit coupling a gap in r²SCAN is usually too narrow, so it needn't be nearer the real one than the gap without."], "structure": {"cell": {"a": 5.12, "b": 7.986, "c": 8.152, "alpha": 110.05, "beta": 105.22, "gamma": 92.75}, "sites": [["Rb", "2i", 0.1573, 0.3304, 0.2337], ["H", "2i", 0.1906, 0.7081, 0.5563], ["I", "2i", 0.3086, 0.1502, 0.7447], ["F", "2i", 0.0498, 0.8382, 0.5275], ["F", "2i", 0.117, 0.3406, 0.8565], ["F", "2i", 0.2131, 0.0325, 0.8995], ["F", "2i", 0.2797, 0.611, 0.5902], ["F", "2i", 0.4001, 0.9936, 0.2865], ["F", "2i", 0.4239, 0.7247, 0.0319], ["F", "2i", 0.4972, 0.3181, 0.6775]], "relaxed_in": "r²SCAN", "starting_structure": "a guess, made by putting other elements into another crystal's structure, and relaxing or resizing it with learned potentials"}, "values": {"filled_shells": {"Rb 4p": {"electrons_per_atom": 6.0, "centre_eV": -7.14, "lower_mark_eV": -7.2, "upper_mark_eV": -6.6}, "H 1s": {"electrons_per_atom": 0.3, "centre_eV": -5.47, "lower_mark_eV": -6.4, "upper_mark_eV": -5.0}, "I 5p": {"electrons_per_atom": 1.8, "centre_eV": -6.06, "lower_mark_eV": -6.5, "upper_mark_eV": -2.9}, "F 2p": {"electrons_per_atom": 5.5, "centre_eV": -2.73, "lower_mark_eV": -5.6, "upper_mark_eV": -1.1}}, "shares_within_0.3_eV_of_the_valence_band_top_percent": {"F 2p": 79, "I 5p": 4, "the rest": 17}, "shares_within_0.3_eV_of_the_conduction_band_bottom_percent": {"I 5p": 55, "F 2p": 31, "the rest": 13}, "shares_of_the_highest_filled_state_percent": {"F 2p": 78, "I 5p": 5, "the rest": 17}, "shares_of_the_lowest_empty_state_percent": {"I 5p": 57, "F 2p": 28, "the rest": 15}}, "ground_state": {"method": "r²SCAN", "program": "our DFT code", "energy_above_hull_meV_per_atom": 0, "magnetic_order": "none"}, "notes_on_the_results": {"notes": ["The highest energy at which Rb 4p holds most of the states is −7.02 eV, and the next band begins 0.55 eV above that."]}, "run_times": {"this_property": ["Our DFT code, r²SCAN single point with density of states (20 atoms, 80 k-points, 768-point k-mesh for the density of states): 1.9 min on 16 vCPUs (Intel Xeon)."]}}